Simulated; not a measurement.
{"property": "nucleation of a metal on a surface: a small cluster, flat against heaped", "metal": "Sn", "atoms": 2, "substrate": "TiN(111), with a full layer of F in the places of the next N", "series": ["Sn clusters on TiN(111), with a full layer of F in the places of the next N, by the number of atoms", "Clusters of 2 atoms on TiN(111), with a full layer of F in the places of the next N, by the metal", "Clusters of 2 Sn atoms, by the substrate"], "slab": "The slab was cut from the bulk crystal, with 7 atomic layers, of which 4 are Ti. The lowest 3 are held at the bulk's places. A held layer of O covers its back. Its cell has 108 atoms. The full, ordered layer is an idealised ending.", "method": "Plane-wave PAW DFT, with a dipole correction, a 3×3 k-mesh and 0.15 eV of Gaussian smearing, from which the energies are extrapolated to none. r²SCAN+rVV10 (cutoff 570 eV) chose the structures. RPBE (510 eV) and PBEsol (510 eV) relaxed those again wherever they give a value, with no wider search. All are on r²SCAN+rVV10's lattice. In the DFT code each final energy had a search for lower electronic states with collinear spins, which doesn't try every magnetic order. There is no spin–orbit, zero-point or thermal term, and no vibrations were calculated. The free atom is in each method's lowest state, which needn't be the real atom's.", "search": "The learned potentials PET-MAD-S v1.6.0 and PET-OMat-S v1.0.0 (with D3) and a third one relaxed 350 random, grown and altered starts, and any that split or came within 4.3 Å of its periodic image was dropped. r²SCAN+rVV10 at 450 eV on a 2×2 k-mesh shifted off Γ began to relax 10 of their low structures, and went on with 6, of which 3 had the full settings. A potential also chose some of the relaxations' steps, but every structure here ends on DFT's own forces (at most 0.06 eV/Å, or 0.08 in the other relaxed methods).", "definitions": "A cluster is heaped if an atom sits on top of others, or stands over 1.2 Å above one and clearly further from the slab, so an upright one counts. Any other is called flat, and can be tilted, puckered or even three-dimensional. Either may be a saddle. One under which a bond of the slab has parted counts apart, as reacted. Reactions, alloying and defects weren't searched for. But for their difference, the energies are of the lower of flat and heaped, and a positive binding is a gain.", "known_errors": "This method missed our own marks against measurements. In r²SCAN+rVV10, dimers' binding on metals had a median error of 47% (0.09 eV; always guessing the measured median gives 34%), too strong in 6 of 14, with the right sign in 10 of 11 changes over 0.1 eV. Lone atoms' binding, nearly all on metals, had a median error of 26% (0.53 eV; always guessing the measured median gives 15%), too strong in 21 of 26, with the right sign in 48 of 62 changes over 0.1 eV. Whether the flat cluster of six is the lower gave the observed wetting in 50 of 59 pairs, and wrongly said 'wets' in 9 and 'does not wet' in 0, while guessing that metals alone are wetted gets 50. No nitride, silica or passivated face was among these. A search of twice the effort from another seed, on 25 random pairs of this sort, ended over 0.1 eV lower for 8 of 129 structures and as much higher for 1 (by at most 1.2 eV, or 11% of that one's binding against free atoms). It found 6 forms that the first hadn't, and missed 3. With a denser mesh (and a metal one layer thicker) or a wider sheet, the binding per atom of 12 clusters of four against free atoms moved by at most 0.09 eV (2%). Heaped less flat moved by at most 0.11 eV (10% of its mean size), but for one case whose new search missed the lowest heap, by 2.0 eV.", "doubts": ["Some of these results are doubtful; see the notes after them."], "energies_eV": {"binding per atom, against lone adatoms": {"r²SCAN+rVV10": 1.05, "RPBE": 1.11, "PBEsol": 1.17}, "binding of the last atom, against a lone adatom": {"r²SCAN+rVV10": 2.09, "RPBE": 2.21, "PBEsol": 2.34}, "binding per atom, against free atoms": {"r²SCAN+rVV10": 1.44, "RPBE": 1.21, "PBEsol": 1.46}}, "agreement_on_the_sign": {"binding per atom, against lone adatoms": "all 3 methods agree"}, "forms_not_found": {"heaped": "Of the heaped structures that r²SCAN+rVV10 followed, 2 became flat."}, "structures_in_r²SCAN+rVV10": {"surface_cell_ang": [[10.35, 0.0], [-5.17, 8.96]], "flat": {"shape": "a line", "raised_atoms": 0, "distances_between_neighbours_ang": [2.76], "each_atom's_nearest_in_the_slab_ang": ["F 3.13", "F 3.13"], "heights_over_the_clean_slab's_highest_atom_but_H_ang": [3.12, 3.13], "largest_move_of_a_slab_atom_but_H_ang": 0.02, "bader_charge_e": 0.12, "atoms'_Hirshfeld_moments_muB": [0.9, 0.9], "moment_of_the_cell_muB": 2.0, "work_function_eV": 4.32, "binding_within_the_cluster_lifted_off_and_frozen_eV": 2.56, "binding_of_that_frozen_cluster_to_the_slab_eV": 0.32, "distance_to_its_periodic_image_ang": 8.0, "atoms_from_its_middle_ang": ["Sn 1.21 0.67 0.00", "Sn -1.21 -0.67 0.00"], "nearest_slab_atoms_ang": ["F 1.40 0.54 -3.13", "F -1.19 -0.96 -3.12"]}}, "lone_adatom": {"binding_against_the_free_atom_eV": {"r²SCAN+rVV10": 0.39, "RPBE": 0.11, "PBEsol": 0.29}, "in_r²SCAN+rVV10": {"each_atom's_nearest_in_the_slab_ang": ["F 2.50"], "heights_over_the_clean_slab's_highest_atom_but_H_ang": [2.52], "largest_move_of_a_slab_atom_but_H_ang": 0.06, "bader_charge_e": 0.19, "atoms'_Hirshfeld_moments_muB": [1.7], "moment_of_the_cell_muB": 1.9, "work_function_eV": 4.16}}, "free_atom's_unpaired_electrons": {"r²SCAN+rVV10": 2.0, "RPBE": 2.0, "PBEsol": 2.0}, "clean_slab_in_r²SCAN+rVV10": {"work_function_eV": 4.28}, "notes_on_the_results": {"doubts": ["With 1 Sn a reacted structure lies lower in r²SCAN+rVV10, so the intact ones that the energies use are only metastable.", "The program questioned the state or energy of the free atom in PBEsol (fractionally_occupied_shell)."]}, "run_times": ["relaxations with a learned potential, and not DFT, 5 runs (109 to 110 atoms): 1 to 15 s each on one shared H100.", "search for a cluster's structures on the learned potential PET-MAD-S v1.6.0, 2 runs (109 to 110 atoms): 272 to 469 s each on 8 vCPUs (AMD EPYC, Intel Xeon).", "search for a cluster's structures on the learned potential PET-OMat-S v1.0.0, 2 runs (109 to 110 atoms): 173 to 292 s each on 8 vCPUs (Intel Xeon).", "r²SCAN+rVV10 points of a first look at a cluster, in the DFT code, 10 runs (109 to 110 atoms): 11 to 15 s each on one H100.", "r²SCAN+rVV10 points of a first look at a cluster (first steps chosen on PET-MAD-S v1.6.0, corrected to them), in the DFT code, 8 runs (109 to 110 atoms): 19 to 26 s each on one H100.", "r²SCAN+rVV10 points of a first look at a cluster (first steps chosen on PET-OMat-S v1.0.0, corrected to them), in the DFT code, 12 runs (109 to 110 atoms): 18 to 42 s each on one H100.", "r²SCAN+rVV10 points that relax a cluster, in the DFT code, 2 runs (109 to 110 atoms): 13 to 15 s each on one H100.", "r²SCAN+rVV10 points that relax a cluster (first steps chosen on PET-MAD-S v1.6.0, corrected to them), in the DFT code, 5 runs (109 to 110 atoms): 16 to 31 s each on one H100.", "r²SCAN+rVV10 points that relax a cluster (first steps chosen on PET-OMat-S v1.0.0, corrected to them), in the DFT code, 4 runs (109 to 110 atoms): 53 to 113 s each on one H100.", "r²SCAN+rVV10 points that relax a cluster, with the search for lower states (first steps chosen on PET-MAD-S v1.6.0, corrected to them), in the DFT code, 5 runs (109 to 110 atoms): 71 to 415 s each on one H100.", "r²SCAN+rVV10 points that relax a cluster, with the search for lower states (first steps chosen on PET-OMat-S v1.0.0, corrected to them), in the DFT code, 3 runs (109 to 110 atoms): 70 to 291 s each on one H100.", "r²SCAN+rVV10 points that relax a cluster, with the search for lower states, in the DFT code, 2 runs (110 atoms): 94 to 236 s each on one H100.", "RPBE points that relax a cluster, with the search for lower states, in the DFT code (110 atoms): 63 s on one H100.", "PBEsol points that relax a cluster, with the search for lower states, in the DFT code (110 atoms): 40 s on one H100.", "r²SCAN+rVV10 single points of a cluster lifted off its slab, with the search for lower states, in the DFT code (2 atoms): 9 s on one H100.", "r²SCAN+rVV10 relaxation of a clean slab (108 atoms): 663 s on 16 vCPUs (AMD EPYC).", "test of whether clusters break a slab's bonds, on the learned potential PET-MAD-S v1.6.0 (112 atoms): 195 s on 4 vCPUs (AMD EPYC).", "test of whether clusters break a slab's bonds, on the learned potential PET-OMat-S v1.0.0 (112 atoms): 80 s on 4 vCPUs (Intel Xeon).", "drawing of a cluster's random starts, 8 runs (109 to 112 atoms): 3 to 6 s each on 4 vCPUs (AMD EPYC, Intel Xeon).", "RPBE relaxation of a clean slab, 2 runs (108 atoms): 31 to 391 s each on 16 vCPUs (AMD EPYC).", "RPBE points that relax a cluster, with the search for lower states (first steps chosen on PET-MAD-S v1.6.0, corrected to them), in the DFT code, 2 runs (109 atoms): 48 to 66 s each on one H100.", "PBEsol relaxation of a clean slab, 2 runs (108 atoms): 29 to 458 s each on 16 vCPUs (AMD EPYC).", "PBEsol points that relax a cluster, with the search for lower states (first steps chosen on PET-MAD-S v1.6.0, corrected to them), in the DFT code, 2 runs (109 atoms): 55 to 58 s each on one H100.", "r²SCAN+rVV10 single point of a clean slab, with the search for lower states, in the DFT code (108 atoms): 564 s on 16 vCPUs (AMD EPYC).", "r²SCAN+rVV10 states of a free atom in the DFT code (1 atoms): 113 s on 8 vCPUs (AMD EPYC).", "RPBE single point of a clean slab, with the search for lower states, in the DFT code (108 atoms): 277 s on 16 vCPUs (AMD EPYC).", "RPBE states of a free atom in the DFT code (1 atoms): 86 s on 8 vCPUs (AMD EPYC).", "PBEsol single point of a clean slab, with the search for lower states, in the DFT code (108 atoms): 286 s on 16 vCPUs (AMD EPYC).", "PBEsol states of a free atom in the DFT code (1 atoms): 78 s on 8 vCPUs (AMD EPYC)."]}